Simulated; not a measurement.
{"formula": "Ti2Pd3Au6", "space_group": "C2/m", "property": "Bader charges", "method": {"name": "r²SCAN, with Bader's analysis of the density", "program": "our DFT code", "known_error": "In our tests on over 100 crystals, our DFT code's and VASP's mean charges of an element differed by 0.01 e in the median, and by about 0.3 e at most, in perchlorates, where our DFT code's match a calculation with all the electrons."}, "notes": ["Sites are numbered by element in the order of the structure's list, and are given only where an element's atoms differ by 0.05 e or more.", "A Bader charge is not an oxidation state: in a salt it's usually smaller, and in an alloy it also counts how the atoms share the space.", "Our own script averages the atoms' charges, and gives any maximum of the density on a bond between two like atoms of a non-metal or metalloid to those atoms.", "Electrons between the atoms, as in an electride, count as an atom's unless the density has a maximum there.", "The values leave out spin–orbit coupling."], "values": {"mean_charges_e": {"Ti": 1.62, "Pd": -0.21, "Au": -0.44}, "charges_of_unlike_sites_e": {"Pd1": -0.09, "Pd2": -0.27, "Au1": -0.36, "Au2": -0.5, "Au3": -0.45}, "mean_basin_volumes_Å3": {"Ti": 9.7, "Pd": 16.1, "Au": 18.5}}, "structure": {"cell": {"a": 9.106, "b": 3.9, "c": 10.408, "beta": 105}, "sites": [["Ti", "4i", 0.187, 0, 0.2784], ["Pd", "2a", 0, 0, 0], ["Pd", "4i", 0.0961, 0, 0.6414], ["Au", "4i", 0.2761, 0, 0.904], ["Au", "4i", 0.3623, 0, 0.5463], ["Au", "4i", 0.4585, 0, 0.1842]], "relaxed_in": "r²SCAN", "starting_structure": "a guess, made by putting other elements into another crystal's structure, and relaxing or resizing it with learned potentials"}, "ground_state": {"method": "r²SCAN", "program": "our DFT code", "energy_above_hull_meV_per_atom": 0, "magnetic_order": "none"}, "run_times": {"this_property": ["Our DFT code, r²SCAN single point with Bader charges (11 atoms, 540 k-points): 21 s on 16 vCPUs (AMD EPYC)."]}}